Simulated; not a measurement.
{"property": "cleavage with guests", "host": "TaN", "host_structure": "WC-type", "plane": "(1 0 -1 0)", "guest": "Pd on Ta sites", "coverage": "2.95 per nm², which is 1 in 4 of the plane's own cells", "series": ["The cleavage of WC-type TaN on (1 0 -1 0), with guests on Ta sites, 1 in 4 cells", "The cleavage of WC-type TaN on (1 0 -1 0), with Pd on Ta sites"], "definition": "The guests lie in an ordered sheet at the cut. The work of separation is the energy to part the crystal at a cut, per unit area, and so is the sum of the two new faces' energies. The rigid one moves the two sides apart with no atom relaxed, and the traction is its slope with the opening. The relaxed work's change for each guest is the guest's energy on the new face less that in the crystal, which is the segregation energy in Rice and Wang's theory of embrittlement. A negative one weakens the crystal. The number of guests is fixed, as in a fast fracture, and every cell is neutral. The relaxed work takes them from their lowest form in the crystal to their lowest on a face, and the rigid one parts the crystal as it has relaxed around them. The rigid values are those of one cut. The cut one layer further along, or one that leaves the guests on the other half, can be weaker. Other defects of the same atoms in the crystal, such as an interstitial guest beside a vacancy, weren't searched, and may be lower. The z axis is the plane's normal, so a slab's upper face is (1 0 -1 0).", "method": "r²SCAN in VASP 6.6.1 (a patched build), on 40 sites that are 12.7 Å thick, in a cell of 5.87 × 6.47 Å at 63°, with about 12.5 Å of vacuum once they're apart. The learned potential PET-MAD ranked the plane's cuts, of which r²SCAN's lowest was taken, and searched the clean faces for a reconstruction in this cell. It then relaxed the guest from the faces' outermost Ta sites, and from each sort of Ta site in the crystal, in 35 relaxations. r²SCAN relaxed the lowest forms, and every value and structure here is DFT's. In the crystal the plane's lattice and the cell's lean were held, and its height relaxed on the coarser mesh, so the traction at no opening isn't quite zero. Moments were tried with the guest in the crystal and on a face. In the guest's relaxations, the host's own atoms were given moments only on a face whose clean form has some. Proposed forms in which a layer peels off were left out, since in a metastable crystal they begin another phase. So were clean faces on which the search's heat or hard shakes had put an atom on another element's site, or sunk one metal below another, which takes diffusion. The slab's middle, with 8 of its atoms, was held as in the crystal. The rest was relaxed on 16 k-points, and the energy is on 48 k-points, with Methfessel–Paxton smearing of 0.2 eV and, where its faces differ, a dipole correction. A relaxation had that only if the slab has a gap and its two vacuum levels differ by over 1 eV. The closed cell has the same points in the plane, and its cut was opened by lengthening its third vector, with fewer points along that as it opens, which can move the curve's tail by up to 3% of the work. All values are from plane waves to 600 eV and the PAW datasets Ta_sv_GW, N_GW_new and Pd_sv_GW. Stresses were corrected for the basis's Pulay stress. Moments, parallel on each face, were tried on any d elements among the atoms that lose bonds, and then also on any C or N that loses about three or more. A magnetic state is given if it's over 4 meV lower, so where moments are just setting in, a traction can be too high by a few per cent of the peak. PBEsol, RPBE and r²SCAN+rVV10 repeated the key energies, and the traction at r²SCAN's peak, as single points on its structures, strained to their own lattices, but for r²SCAN+rVV10, which is on r²SCAN's. The other functionals had the starting moments of r²SCAN's magnetic states, and tried no others. Bader's charges are from critic2. Neighbours are listed out to 2.72 Å, or to 1.22 times the nearest one's distance if that is more, and gaps are those on the k-mesh. There is no spin–orbit coupling, zero-point motion or temperature.", "known_errors": "Values of this sort haven't been checked against measurements. In a few tests, a finer k-mesh, a thicker slab or single points in a second code, our DFT code, moved a guest's change in the relaxed work by about 0.01 eV, or under 1% of its cell's work. A harder search of 9 random cases moved none by over 0.01 eV. Those forms are included, but a face, or a guest on a site, may have a lower one too. The changes in the rigid work and the traction depend far more on the guest's form, and on how it lies to the cut: with N in AlN, two equally low forms give the first as 0.0 and −1.0 eV. ", "doubts": ["Some of these results are doubtful; see the notes after them."], "change_in_the_relaxed_work_eV_per_guest": {"r2SCAN": -0.8, "PBEsol": -0.48, "RPBE": -0.5, "r2SCAN+rVV10": -0.8}, "agreement_on_that_change": "The methods agree on the sign. They span 0.32 eV, or 50% of their mean size.", "change_in_the_relaxed_work_percent": {"r2SCAN": -9.1, "PBEsol": -5.4, "RPBE": -7.9, "r2SCAN+rVV10": -7.7}, "change_in_the_rigid_work_eV_per_guest": {"r2SCAN": -4.53, "PBEsol": -3.9, "RPBE": -3.96, "r2SCAN+rVV10": -4.56}, "change_in_the_peak_traction_percent": {"r2SCAN": -31.8, "PBEsol": -30.5, "RPBE": -33.5, "r2SCAN+rVV10": -30.7}, "agreement_on_the_traction's_change": "The methods agree on the sign. They span 3 percentage points, or 9% of their mean size.", "relaxed_work_of_separation_J_per_m2": {"with_guests": {"r2SCAN": 3.79, "PBEsol": 3.97, "RPBE": 2.69, "r2SCAN+rVV10": 4.56}, "clean": {"r2SCAN": 4.17, "PBEsol": 4.2, "RPBE": 2.92, "r2SCAN+rVV10": 4.94}}, "peak_traction_GPa": {"with_guests": {"r2SCAN": 42.9, "PBEsol": 43.7, "RPBE": 36.8, "r2SCAN+rVV10": 45.0}, "clean": {"r2SCAN": 62.9, "PBEsol": 63.0, "RPBE": 55.3, "r2SCAN+rVV10": 65.0}}, "cut": {"bonds_broken_in_the_cell": "8 Ta–N of 2.23 Å", "outermost_atoms": "4 N on the upper face and 4 Ta on the lower", "gap_between_its_atomic_planes_ang": 1.7}, "perfect_crystal_r2SCAN": {"space_group": "P-6m2 (187)", "conventional_cell_to_which_the_indices_refer": {"a_ang": 2.936, "c_ang": 2.885, "gamma": 120.0}, "atoms": [{"element": "Ta", "neighbours_ang": "6 N at 2.226", "bader_charge_e": 1.64}, {"element": "N", "neighbours_ang": "6 Ta at 2.226", "bader_charge_e": -1.64}]}, "guest_in_the_crystal_r2SCAN": {"distance_from_the_cut's_middle_ang": 0.9, "neighbours_ang": "4 N at 2.379, 2 N at 2.410, 2 Ta at 2.803", "bader_charge_e": -0.01, "expansion_along_the_normal_ang": 0.04, "starts_on_the_coarser_mesh": [{"start": "one of the search's", "ended": "as the one given"}], "structure": {"cell_ang": [[0.0, -5.872, 0.0], [5.769, -2.936, 0.0], [0.0, -1.468, 12.756]], "atoms_ang": ["N -1.531 0.124 1.763", "Ta 0.000 -2.958 3.372", "N -1.426 -1.468 4.238", "Ta 0.000 -4.403 5.953", "N -1.435 -2.935 6.799", "Ta 0.000 -5.871 8.502", "N -1.430 -4.411 9.349", "Ta 0.000 -7.366 11.071", "N -1.433 -5.871 11.931", "Ta 2.803 -1.468 0.869", "N 1.531 0.124 1.763", "Ta 2.884 -2.936 3.415", "N 1.426 -1.468 4.238", "Ta 2.883 -4.404 5.956", "N 1.435 -2.935 6.799", "Ta 2.884 -5.872 8.490", "N 1.430 -4.411 9.349", "Ta 2.885 -7.339 11.024", "N 1.433 -5.871 11.931", "Ta 5.769 -1.468 0.922", "N 4.238 -0.125 1.763", "Ta 5.769 -2.915 3.372", "N 4.351 -1.468 4.270", "Ta 5.769 -4.405 5.933", "N 4.335 -2.937 6.798", "Ta 5.769 -5.872 8.504", "N 4.340 -4.396 9.348", "Ta 5.769 -7.312 11.072", "N 4.258 -5.871 11.756", "Ta 8.735 -1.468 0.869", "N 7.300 -0.125 1.763", "Ta 8.654 -2.936 3.415", "N 7.188 -1.468 4.270", "Ta 8.655 -4.404 5.956", "N 7.204 -2.937 6.798", "Ta 8.654 -5.872 8.490", "N 7.199 -4.396 9.348", "Ta 8.654 -7.339 11.024", "N 7.280 -5.871 11.756", "Pd 0.000 -1.467 0.878"]}}, "guest_on_a_face_r2SCAN": {"face": "lower", "height_over_the_host's_outermost_atom_ang": -1.4, "neighbours_ang": "2 N at 2.122, 2 Ta at 2.698", "bader_charge_e": -0.49, "work_function_eV": {"upper_face": 5.45, "lower_face": 4.59}, "starts_on_the_coarser_mesh": [{"start": "one of the search's", "ended": "as the one given"}, {"start": "one of the search's", "energy_eV": 0.0}], "structure": {"cell_ang": [[0.0, -5.872, 0.0], [5.769, -2.936, 0.0], [0.0, 0.0, 23.5]], "atoms_ang": ["N 0.007 -0.162 6.405", "Ta -0.003 -2.947 8.824", "N -1.434 -1.466 9.664", "Ta 0.000 -4.404 11.335", "N -1.442 -2.936 12.183", "Ta -0.001 -5.872 13.890", "N -1.442 -4.405 14.731", "Ta 0.000 -7.340 16.489", "N -1.442 -5.873 17.089", "Ta 4.051 -1.938 6.215", "N 2.879 -0.162 6.405", "Ta 2.888 -2.947 8.824", "N 1.443 -1.473 9.654", "Ta 2.885 -4.404 11.335", "N 1.443 -2.936 12.183", "Ta 2.886 -5.872 13.890", "N 1.443 -4.405 14.731", "Ta 2.885 -7.340 16.489", "N 1.443 -5.873 17.089", "Ta 7.212 -1.442 6.263", "N 5.482 -0.627 5.452", "Ta 5.726 -2.895 8.655", "N 4.320 -1.466 9.664", "Ta 5.770 -4.404 11.335", "N 4.327 -2.936 12.183", "Ta 5.771 -5.873 13.892", "N 4.328 -4.405 14.731", "Ta 5.769 -7.340 16.491", "N 4.327 -5.873 17.089", "Ta 10.373 -1.938 6.215", "N 8.942 -0.627 5.452", "Ta 8.698 -2.895 8.655", "N 7.212 -1.494 9.657", "Ta 8.654 -4.404 11.335", "N 7.212 -2.936 12.183", "Ta 8.653 -5.873 13.892", "N 7.212 -4.405 14.729", "Ta 8.655 -7.340 16.491", "N 7.212 -5.872 17.090", "Pd 1.443 -1.660 6.847"]}}, "clean_slab_r2SCAN": {"work_function_eV": {"upper_face": 5.45, "lower_face": 3.86}, "largest_move_from_the_crystal's_sites_ang": 1.84}, "rigid_opening_with_guests_r2SCAN": {"columns": ["opening_ang", "energy_J_per_m2", "traction_GPa", "largest_moment_muB"], "rows": ["0 | 0.0 | 0.16 | –", "0.25 | 0.513 | 34.8 | –", "0.45 | 1.305 | 42.6 | –", "0.5 | 1.519 | 42.9 | –", "0.65 | 2.154 | 41.1 | –", "0.9 | 3.088 | 33.3 | –", "1.4 | 4.149 | 10.2 | 0.54", "2.2 | 4.562 | 2.54 | 0.61", "apart | 4.795 | – | 0.6"]}, "rigid_opening_clean_r2SCAN": {"columns": ["opening_ang", "energy_J_per_m2", "traction_GPa", "largest_moment_muB"], "rows": ["0 | 0.0 | 0.01 | –", "0.25 | 0.727 | 50.0 | –", "0.45 | 1.879 | 62.3 | –", "0.51 | 2.256 | 62.9 | –", "0.65 | 3.128 | 60.9 | –", "0.9 | 4.535 | 50.7 | –", "1.4 | 6.119 | 12.6 | 0.72", "2.2 | 6.695 | 3.99 | 0.78", "apart | 6.938 | – | 0.2"]}, "notes_on_the_results": {"doubts": ["From either of two starts, a single point for PBEsol's value kept under half the moments of the state that it repeats, so it may be another magnetic state's.", "From either of two starts, a single point for RPBE's value kept under half the moments of the state that it repeats, so it may be another magnetic state's.", "r²SCAN gave the host's atoms at the faces moments of up to 0.6 μB, though the crystal isn't a magnet. It tends to overstate metals' magnetism.", "Even in the plane's own cell, the clean faces are a reconstruction that the search found, and which may need heat to form. Relaxed as they were cut, their work without spin is 1.98 J/m², or 48%, higher."]}, "run_times": ["r²SCAN relaxation of the crystal, in VASP (2 atoms): 229 s on 16 vCPUs (AMD EPYC).", "a search of cuts and their faces on the learned potential PET-MAD (10 atoms): 109 s on 16 vCPUs (AMD EPYC).", "r²SCAN relaxation of a slab, in VASP, 2 runs (10 atoms): 263 to 290 s each on 16 vCPUs (AMD EPYC).", "r²SCAN trial of moments, in VASP (10 atoms): 219 s on 16 vCPUs (AMD EPYC).", "r²SCAN relaxation of a slab, from a shake, in VASP (10 atoms): 478 s on 16 vCPUs (AMD EPYC).", "a search of faces in a wider cell on the learned potential PET-MAD (40 atoms): 562 s on 16 vCPUs (AMD EPYC).", "r²SCAN relaxation of a slab, in VASP, 3 runs (40 atoms): 622 to 2,738 s each on 32 vCPUs (AMD EPYC).", "r²SCAN trial of moments, in VASP, 5 runs (40 atoms): 1,030 to 1,871 s each on 32 vCPUs (AMD EPYC, Intel Xeon).", "r²SCAN relaxation of a slab, from a shake, in VASP (40 atoms): 2,639 s on 32 vCPUs (AMD EPYC).", "a search of a guest's sites on the learned potential PET-MAD (40 atoms): 86 s on 16 vCPUs (AMD EPYC).", "r²SCAN single point of the closed cell, in VASP, 3 runs (40 atoms): 424 to 1,366 s each on 32 vCPUs (AMD EPYC).", "r²SCAN single point of a slab, in VASP, 4 runs (40 atoms): 1,896 to 6,333 s each on 32 vCPUs (AMD EPYC).", "r²SCAN single point of a partly opened cut, in VASP, 14 runs (40 atoms): 965 to 6,570 s each on 32 vCPUs (AMD EPYC, Intel Xeon).", "PBEsol relaxation of the crystal, in VASP (2 atoms): 56 s on 16 vCPUs (AMD EPYC).", "PBEsol single point of the closed cell, in VASP, 2 runs (40 atoms): 699 to 781 s each on 32 vCPUs (AMD EPYC, Intel Xeon).", "PBEsol single point of a slab, in VASP, 6 runs (40 atoms): 795 to 4,183 s each on 32 vCPUs (AMD EPYC).", "PBEsol single point of a partly opened cut, in VASP, 2 runs (40 atoms): 984 to 1,256 s each on 32 vCPUs (AMD EPYC).", "RPBE relaxation of the crystal, in VASP (2 atoms): 53 s on 16 vCPUs (AMD EPYC).", "RPBE single point of the closed cell, in VASP, 2 runs (40 atoms): 761 to 1,693 s each on 32 vCPUs (AMD EPYC, Intel Xeon).", "RPBE single point of a slab, in VASP, 5 runs (40 atoms): 1,080 to 4,256 s each on 32 vCPUs (AMD EPYC, Intel Xeon).", "RPBE single point of a partly opened cut, in VASP, 2 runs (40 atoms): 906 to 1,999 s each on 32 vCPUs (AMD EPYC, Intel Xeon).", "r²SCAN+rVV10 single point of the closed cell, in VASP, 2 runs (40 atoms): 1,363 to 1,986 s each on 32 vCPUs (AMD EPYC, Intel Xeon).", "r²SCAN+rVV10 single point of a slab, in VASP, 4 runs (40 atoms): 2,311 to 4,988 s each on 32 vCPUs (AMD EPYC, Intel Xeon).", "r²SCAN+rVV10 single point of a partly opened cut, in VASP, 2 runs (40 atoms): 1,014 to 2,993 s each on 32 vCPUs (AMD EPYC, Intel Xeon).", "r²SCAN relaxation of the crystal with its guest, in VASP, 2 runs (40 atoms): 1,975 to 1,999 s each on 32 vCPUs (AMD EPYC)."]}